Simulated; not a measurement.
{"formula": "FrLiMgS2", "space_group": "I-4m2", "property": "orbital make-up of the electronic states", "method": {"name": "r²SCAN+rVV10, with Löwdin's projections of the states", "program": "our DFT code", "known_error": "In our tests on 61 crystals, our DFT code and VASP agreed within 0.05 eV on a centre and 1 point on a share nine times in ten, but another choice of orbitals often changes a share by 10 to 60% of itself, and typically moves a centre by 0.1 eV, or by 0.3 for an early metal's d and 0.7 for a metal's p."}, "notes": ["Our DFT code projects the states on free atoms' orbitals, made orthogonal by Löwdin's method, and our own script averages over energy, so counts and shares are approximate.", "A shell's centre is the mean energy of the middle 80% of its filled states, over all its element's atoms, and its marks are the means around their 10% and 90% points. Its count includes its share of the bonds, so a formally empty shell has one too.", "Energies are from the valence-band top, and states are counted down to −17 eV. A shell may have gaps between its marks, so its centre is a mean and needn't be a level. Weight in a distant band can pull a mark far out, and the centre too.", "The shares of the highest filled and the lowest empty state are means over any states that are degenerate with them. Those within 0.3 eV can differ, since a flatter band nearby can outweigh that state.", "The values leave out spin–orbit coupling.", "The remaining notes are on the crystal's structure and ground state.", "Nearly all the compounds of Fr from which the hull is built are copies of like elements' compounds, so a missing competing phase is likelier than usual.", "The gap in r²SCAN+rVV10 is typically 20 to 30% too narrow, by our tests."], "caution": "Some of these results are doubtful; see the notes after them.", "values": {"filled_shells": {"S 3p": {"electrons_per_atom": 5.4, "centre_eV": -1.05, "lower_mark_eV": -2.4, "upper_mark_eV": -0.2}}, "shares_within_0.3_eV_of_the_valence_band_top_percent": {"S 3p": 96, "the rest": 4}, "shares_within_0.3_eV_of_the_conduction_band_bottom_percent": {"S 3p": 2, "the rest": 98}, "shares_of_the_highest_filled_state_percent": {"S 3p": 98, "the rest": 2}, "shares_of_the_lowest_empty_state_percent": {"S 3p": 1, "the rest": 99}}, "structure": {"cell": {"a": 4.195, "c": 14.233}, "sites": [["Fr", "2a", 0, 0, 0], ["Li", "2c", 0, 0.5, 0.25], ["Mg", "2d", 0, 0.5, 0.75], ["S", "4e", 0, 0, 0.3402]], "relaxed_in": "r²SCAN+rVV10", "starting_structure": "a guess, made by putting other elements into another crystal's structure, with its cell estimated from like compounds, by learned potentials and a fit to DFT's volumes"}, "ground_state": {"method": "r²SCAN+rVV10", "program": "our DFT code", "energy_above_hull_meV_per_atom": 0, "magnetic_order": "none"}, "notes_on_the_results": {"notes": ["The rest of the states lies in shells that aren't named, such as most elements' outer s, or in no orbital, as between the atoms. At the conduction-band bottom it is so large that the named shells are a poor description. Most metals' empty p shells aren't projected on, so their neighbours' counts and shares take in part of that weight."]}, "run_times": {"this_property": ["Our DFT code, r²SCAN+rVV10 single point with density of states (5 atoms, 6×6×6 k-mesh, 14×14×14 k-mesh for the density of states): 9 s on 16 vCPUs (AMD EPYC)."]}}